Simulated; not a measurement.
{"material": "Fd-3m YPt₂(100) on Pnma MoO₃(100)", "family": "metals on semiconductors and insulators", "design": {"substrate": "MoO3", "film": "YPt2", "fit": 1}, "method": "One abrupt interface between two stoichiometric slabs in vacuum, at 0 K, with the film strained to the substrate. Indices are on the axes of each space group's standard setting. Each crystal was relaxed beforehand in r²SCAN+rVV10 in VASP. The learned potential PET-MAD ranked its faces and endings, and with D3 chose the arrangement, and but for magnetic metals and some other magnets set the film's thinning and inner displacements and each slab's far face, which DFT holds as they are. r²SCAN+rVV10 in our DFT code (PAW, 480 eV, dipole correction) relaxed up to 6 Å on each side of the interface, and the same atoms of each slab alone, for up to three pairs of endings. The values are those of the pair with the highest work of separation less the cost of its two cuts, which is the potential's less what the bare slabs gain in DFT. Band edges are those of the unstrained bulk crystals in HSE06, plus any spin–orbit shift from r²SCAN in VASP, lined up by the atoms' potentials in each slab's middle, and followed to the interface along any field there.", "check_against_measurements": {"summary": "The barriers were compared with published measurements on 249 pairs, whatever face was measured and with a pair's two barriers related by its measured gap, and were 0.45 eV off for electrons and 0.53 for holes (root mean square), with the largest misses on wide gaps. Their differences between two substrates under one metal beat predicting none, though for electrons only narrowly without the gaps of over 5 eV, but those between two metals on one substrate didn't: they were 0.44 eV off against 0.38, though 70% of those measured at 0.2 eV or more had the right sign. The works were compared with those of 62 pairs, mostly from liquid drops on ceramics or glass and then raised by 28% (the median by which the solid metals' calculated surface energies exceed their liquids' measured surface tensions), and were 0.76 J/m² too high on average, most of all on nitrides, SiC and diamond, and their differences were worse than predicting none (1.04 against 0.54 J/m²). The dipole is unchecked. Where two metals' barriers were calculated to differ by 0.65 eV or more, the measured difference was typically a third of that, so a ranking of metals is the calculation's, and may not hold in real contacts. The 25 electron barriers that were calculated at 0.6 eV or less, with 1.5 eV or more for holes, were 0.5 eV too low on average. About a fifth of the library was added after this comparison: most of its magnets, ordered alloys and semimetals, every crystal of over 24 atoms, and those with Pr, Nd or a noble gas. Eleven electron barriers with those metals, seven of them Cr's, were then 0.77 eV off, or 0.43 without Cr on BN, which was 2.2 eV too low. Three more were stopped unfinished.", "properties": {"electron barrier": {"bar": "missed, with an error in a change of substrate of 0.63 eV, against a bar of 0.40 and 1.31 for predicting no change", "least_change_taken_as_resolved": "0.65 eV"}, "hole barrier": {"bar": "missed, with an error in a change of substrate of 0.80 eV, against a bar of 0.40 and 1.71 for predicting no change", "least_change_taken_as_resolved": "0.8 eV"}}, "failed": {"a barrier's change between two metals on one substrate": "an error of 0.44 eV, against a bar of 0.40 and 0.38 for predicting no change", "work of separation": "an error in a change of 1.04 J/m², against a bar of 0.45 and 0.54 for predicting no change"}}, "known_limit": "Against measurements of liquid metals on crystals with a gap, this method's works of separation did worse than predicting no change. They are those of ideal, clean faces, and can be many times the measured ones, above all on diamond, SiC and nitrides.", "warnings": ["Nothing tests how far the two crystals would react in time, or whether this interface could be grown. Other faces, endings or oxygen contents can give very different values."], "caution": "Some of these results are doubtful; see the notes after them.", "substrate": {"formula": "MoO3", "space_group": "Pnma", "lattice_lengths_A": [13.616, 3.687, 3.901], "face": "(100)", "cells_in_the_ending": 1, "outer_planes_before_relaxing": "O, MoO at 1.8 Å, O at 2.2 Å", "on_the_relaxed_bare_face": "each element's outermost atom lies at a depth of 0.0 Å for O and 1.7 Å for Mo", "hse06_gap_eV": 3.2, "r2scan_rvv10_gap_without_spin_orbit_coupling_eV": 2.25, "spin_orbit_coupling_included": true, "bare_ionisation_energy_eV": 9.53, "bare_electron_affinity_eV": 6.33}, "film": {"formula": "YPt2", "space_group": "Fd-3m", "lattice_lengths_A": [7.633, 7.633, 7.633], "face": "(100)", "cells_in_the_ending": 1, "outer_planes_before_relaxing": "Y, Pt₂ at 1.0 Å, Y at 1.9 Å, Pt₂ at 2.9 Å", "on_the_relaxed_bare_face": "each element's outermost atom lies at a depth of 0.0 Å for Y and 0.8 Å for Pt", "note": "The lattice lengths are the unstrained crystal's, and the bare levels the strained film's.", "bare_work_function_eV": 3.25}, "fit": "1 cell of YPt₂(100) on 2 of MoO₃(100), with [01-1] along [011], in 28.8 Å² and 69 atoms; the film is strained by +2.2% and −3.4% in the plane and +1.0% along its normal", "values": {"electron_barrier_eV": 0.16, "hole_barrier_eV": 3.05, "work_of_separation_J_per_m2": 3.17, "shortest_distance_across_A": 2.16, "interface_dipole_eV": -3.24}, "standard_errors": {"electron_barrier_eV": 0.2, "hole_barrier_eV": 0.2, "interface_dipole_eV": 0.2}, "definitions": {"electron_barrier_eV": "The substrate's conduction edge less the Fermi level.", "hole_barrier_eV": "The Fermi level less the substrate's valence edge.", "work_of_separation_J_per_m2": "The energy to part the interface into two relaxed slabs, with the film still strained.", "shortest_distance_across_A": "The shortest distance between an atom of the substrate and one of the film.", "interface_dipole_eV": "How far joining raises the film's levels against the substrate's, from where a common vacuum level puts them.", "standard_errors": "Rough allowances for tied endings, a field in a slab, charge in r²SCAN's bands or a semimetal's gap on the k-mesh. They aren't statistical, and leave out the method's own error."}, "search": ["the learned potential PET-MAD, with D3's dispersion, relaxed 32 placings of 3 pairs of endings, and has a work of separation of 3.30 J/m² for this one", "MoO₃ ends, before relaxing and in one cell of its face, in O, MoO at 1.8 Å, O at 2.2 Å", "YPt₂ ends, before relaxing and in one cell of its face, in Y, Pt₂ at 1.0 Å, Y at 1.9 Å, Pt₂ at 2.9 Å"], "other_endings": ["in the same DFT with YPt₂ ending in Pt, Y at 1.0 Å, Pt₂ at 1.9 Å, Y at 2.9 Å (the cut goes through a plane of Pt₂, and leaves it partly filled, with Pt), which ranks 1.31 J/m² behind: electron barrier 0.26 eV, hole barrier 2.94 eV, dipole −2.65 eV and work of separation 1.79 J/m², with a bare work function of 3.93 eV for YPt₂ and Pt–O nearest across (its joined cell's furthest atom, of Y, moved 0.64 Å; less sure, for charge in r²SCAN's own bands)"], "bonding": "shortest distance across 2.16 Å (Y–O, the film's atom first); contacts within 1.17 times their covalent radii and 0.7 Å of both atoms' shortest: Y–O 24.3 per nm² at 2.16–2.43 Å, Pt–O 3.5 per nm² at 2.33 Å", "structure": {"cell_A": [[3.687, 3.901, 0.0], [-3.687, 3.901, 0.0], [0.0, 0.0, 48.0]], "symbols": "O Mo O O O O Mo O O Mo O O O O Mo O O Mo O O O O Mo O O Mo O O O O Mo O O Mo O O O O Mo O O Mo O O O O Mo O Pt Pt Y Pt Pt Y Pt Pt Y Pt Pt Y Pt Pt Y Pt Pt Y Pt Pt Y", "substrate_atoms": 48, "positions_from_the_learned_potential_A": [[-2.77, 4.01, 7.36], [-2.77, 4.18, 9.02], [0.92, 2.02, 9.24], [-0.93, 3.89, 9.56], [0.92, 3.9, 11.4], [-0.93, 5.78, 11.7], [2.76, 3.61, 11.93], [2.77, 3.77, 13.59], [0.92, 1.82, 14.18], [0.92, 1.65, 15.85], [0.92, 3.82, 16.07], [-0.92, 5.85, 16.38], [0.92, 1.95, 18.2], [-0.92, 3.98, 18.51], [-0.92, 6.15, 18.73], [-0.92, 5.99, 20.4], [-2.77, 4.04, 20.99], [-2.77, 4.17, 22.64], [0.87, 2.05, 22.87], [-0.95, 4.06, 23.33], [0.92, 3.78, 25.04], [-0.7, 5.92, 25.68], [2.72, 4.0, 25.49], [2.17, 4.18, 27.38], [0.92, 4.01, 7.36], [0.92, 4.18, 9.02], [0.92, 5.92, 9.24], [2.76, 3.89, 9.56], [-2.77, 3.9, 11.4], [-0.93, 1.88, 11.7], [-0.92, 3.61, 11.93], [-0.92, 3.77, 13.59], [0.92, 5.72, 14.18], [0.92, 5.55, 15.85], [-2.77, 3.82, 16.07], [-0.92, 1.95, 16.38], [0.92, 5.85, 18.2], [2.77, 3.98, 18.51], [-0.92, 2.25, 18.73], [-0.92, 2.08, 20.4], [0.92, 4.04, 20.99], [0.94, 4.16, 22.65], [0.98, 5.94, 22.9], [2.81, 3.91, 23.34], [-2.79, 4.13, 25.63], [-1.13, 2.02, 25.33], [-0.9, 3.97, 25.43], [-0.65, 3.59, 27.4], [1.97, 4.44, 40.64], [0.34, 2.46, 40.62], [-0.69, 5.41, 40.07], [-1.57, 2.5, 38.79], [0.18, 0.47, 38.8], [1.15, 3.45, 37.97], [-1.63, 4.45, 36.94], [0.25, 6.35, 36.93], [-0.7, 1.49, 35.99], [2.07, 2.47, 35.04], [0.22, 4.42, 35.04], [-2.54, 3.44, 34.08], [2.12, 4.4, 33.16], [0.21, 2.49, 33.18], [-0.73, 5.32, 32.03], [-1.68, 2.5, 31.35], [0.26, 0.63, 31.24], [0.93, 3.21, 28.93], [-1.8, 4.31, 29.25], [0.01, 6.22, 29.58], [1.09, 6.14, 27.1]], "relaxed_positions_A": [[-2.77, 4.01, 7.36], [-2.77, 4.18, 9.02], [0.92, 2.02, 9.24], [-0.93, 3.89, 9.56], [0.92, 3.9, 11.4], [-0.93, 5.78, 11.7], [2.76, 3.61, 11.93], [2.77, 3.77, 13.59], [0.92, 1.82, 14.18], [0.92, 1.65, 15.85], [0.92, 3.82, 16.07], [-0.92, 5.85, 16.38], [0.92, 1.95, 18.2], [-0.92, 3.98, 18.51], [-0.92, 6.15, 18.73], [-0.92, 5.99, 20.4], [-2.77, 4.04, 20.99], [-2.77, 4.03, 22.64], [0.89, 2.1, 22.89], [-0.94, 4.13, 23.37], [0.91, 3.86, 25.17], [-0.69, 6.03, 25.68], [2.7, 4.11, 25.5], [2.17, 4.31, 27.46], [0.92, 4.01, 7.36], [0.92, 4.18, 9.02], [0.92, 5.92, 9.24], [2.76, 3.89, 9.56], [-2.77, 3.9, 11.4], [-0.93, 1.88, 11.7], [-0.92, 3.61, 11.93], [-0.92, 3.77, 13.59], [0.92, 5.72, 14.18], [0.92, 5.55, 15.85], [-2.77, 3.82, 16.07], [-0.92, 1.95, 16.38], [0.92, 5.85, 18.2], [2.77, 3.98, 18.51], [-0.92, 2.25, 18.73], [-0.92, 2.08, 20.4], [0.92, 4.04, 20.99], [0.93, 4.03, 22.66], [0.97, 6.0, 22.9], [2.8, 4.0, 23.4], [-2.79, 4.26, 25.66], [-1.18, 2.13, 25.35], [-0.91, 4.09, 25.44], [-0.71, 3.64, 27.46], [1.91, 4.53, 40.72], [0.29, 2.56, 40.7], [-0.74, 5.5, 40.15], [-1.62, 2.59, 38.87], [0.12, 0.57, 38.88], [1.1, 3.54, 38.05], [-1.69, 4.55, 37.03], [0.19, 6.45, 37.01], [-0.75, 1.59, 36.07], [2.01, 2.56, 35.12], [0.17, 4.51, 35.12], [-2.6, 3.54, 34.16], [2.07, 4.44, 33.21], [0.11, 2.56, 33.29], [-0.78, 5.43, 32.1], [-1.76, 2.62, 31.44], [0.22, 0.76, 31.32], [0.9, 3.32, 28.91], [-1.82, 4.45, 29.35], [-0.0, 6.36, 29.63], [1.11, 6.26, 27.15]], "largest_force_eV_per_A": 0.055}, "notes_on_the_results": {"warnings": ["The Fermi level has reached r²SCAN's own conduction band, whose carriers hold it back, so the barriers are less sure. The edges are read just behind the relaxed atoms.", "The joined cell has rearranged, moving an atom of Y in YPt₂ by 2.3 Å, and another search could end elsewhere.", "The crystals have begun to react or mix, and the values include that. These atoms have lost at least half of their shortest bonds to their own crystal, and are bonded to the other: 2 Y of YPt₂ (from Pt to O)."]}, "run_times": ["structure search with the learned potential PET-MAD and D3 (69 atoms): 168 s on 16 vCPUs (Intel Xeon).", "r²SCAN+rVV10 potentials and edges of a bulk crystal in our DFT code (16 atoms): 6 s on 16 vCPUs (AMD EPYC).", "HSE06 band edges of a bulk crystal in our DFT code (16 atoms): 13 s on 16 vCPUs (Intel Xeon).", "r²SCAN+rVV10 relaxation of a slab in our DFT code, 5 runs (21 to 69 atoms): 38 to 754 s each on 16 vCPUs (AMD EPYC, Intel Xeon).", "r²SCAN+rVV10 single point of a slab in our DFT code, 5 runs (21 to 69 atoms): 29 to 142 s each on 16 vCPUs (AMD EPYC, Intel Xeon)."]}